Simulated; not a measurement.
{"formula": "La2CoSi3", "space_group": "P6/mmm", "property": "orbital make-up of the electronic states", "method": {"name": "r²SCAN, with Löwdin's projections of the states", "program": "our DFT code", "known_error": "In our tests on 61 crystals, our DFT code and VASP agreed within 0.05 eV on a centre and 1 point on a share nine times in ten, but another choice of orbitals often changes a share by 10 to 60% of itself, and typically moves a centre by 0.1 eV, or by 0.3 for an early metal's d and 0.7 for a metal's p."}, "notes": ["Our DFT code projects the states on free atoms' orbitals, made orthogonal by Löwdin's method, and our own script averages over energy, so counts and shares are approximate.", "A shell's centre is the mean energy of the middle 80% of its filled states, over all its element's atoms, and its marks are the means around their 10% and 90% points. Its count includes its share of the bonds, so a formally empty shell has one too.", "Energies are from the Fermi level, and states are counted down to −12 eV, or −17 for La 5d and Si 3p. A shell may have gaps between its marks, so its centre is a mean and needn't be a level. Weight in a distant band can pull a mark far out, and the centre too.", "Densities of states are of both spins, and are converged to about 5%, except beside narrow peaks and in dips. Those at the Fermi level are averaged over about 0.1 eV, so beside a steep edge they take in its tail.", "The rest of the states lies in shells that aren't named, such as most elements' outer s, or in no orbital, as between the atoms. Most metals' empty p shells aren't projected on, so their neighbours' counts and shares take in part of that weight.", "The d shell of La is wide enough to take in part of the neighbours' states, so its weight in the filled states and at the Fermi level can be too high.", "The f shell of La is empty in the free atom, so its count is mixed in from other states, and its weight in the filled states and at the Fermi level depends much on the projection."], "caution": "The crystal's structure or ground state is in some doubt; see the notes after the results.", "structure": {"cell": {"a": 8.142, "c": 4.402}, "sites": [["La", "1a", 0, 0, 0], ["La", "3f", 0.5, 0, 0], ["Co", "2d", "1/3", "2/3", 0.5], ["Si", "6m", 0.1712, 0.3424, 0.5]], "relaxed_in": "r²SCAN", "starting_structure": "a guess, made by putting other elements into a structure that a learned potential had relaxed, and scaling its cell"}, "values": {"filled_shells": {"La 5d": {"electrons_per_atom": 2.2, "centre_eV": -2.36, "lower_mark_eV": -7.6, "upper_mark_eV": -0.4}, "La 4f": {"electrons_per_atom": 0.2, "centre_eV": -1.63, "lower_mark_eV": -5.0, "upper_mark_eV": -0.3}, "Co 3d": {"electrons_per_atom": 7.9, "centre_eV": -1.64, "lower_mark_eV": -3.0, "upper_mark_eV": -0.5}, "Si 3p": {"electrons_per_atom": 2.9, "centre_eV": -3.01, "lower_mark_eV": -7.2, "upper_mark_eV": -0.9}}, "states_at_the_fermi_level_per_eV_per_atom": 0.51, "mean_states_per_eV_per_atom_in_ranges_from_the_fermi_level": {"−1.5 to 0 eV": 0.87, "−0.3 to 0 eV": 0.53, "0 to 0.3 eV": 0.57, "0 to 1.5 eV": 0.48}, "shares_at_the_fermi_level_percent": {"Co 3d": 39, "La 5d": 34, "Si 3p": 16, "La 4f": 4, "the rest": 8}, "states_at_the_fermi_level_per_eV_per_atom_of_its_element": {"La 5d": 0.51, "La 4f": 0.063, "Co 3d": 1.18, "Si 3p": 0.16}}, "ground_state": {"method": "r²SCAN", "program": "our DFT code", "energy_above_hull_meV_per_atom": 0, "magnetic_order": "antiferromagnetic"}, "notes_on_the_results": {"notes": ["Within 1.5 eV of the Fermi level the density of states, per eV and atom and averaged over about 0.1 eV, is highest (1.16) at −1.40 eV. Within 1.5 eV of the Fermi level it is lowest (0.32) at +0.70 eV.", "The remaining notes are on the crystal's structure and ground state.", "Only some starts reach its moments, and DFT often gives such a metal moments that the real one lacks, so this one's may not be real.", "In its magnetic order, a distortion shifts atoms by up to 0.01 Å, which is averaged out in the structure that is given."]}, "run_times": {"this_property": ["Our DFT code, r²SCAN single point with density of states (24 atoms, 120 k-points, 600-point k-mesh for the density of states, spin-polarised): 2.2 min on 16 vCPUs (AMD EPYC)."]}}